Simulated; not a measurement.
{"material": "Fm-3m Na₂Te(110) on P4mm BaTiO₃(110)", "family": "junctions of semiconductors and insulators", "design": {"substrate": "BaTiO3", "film": "Na2Te", "fit": 1}, "method": "One abrupt interface between two stoichiometric slabs in vacuum, at 0 K, with the film strained to the substrate. Indices are on the axes of each space group's standard setting. Each crystal was relaxed beforehand in r²SCAN+rVV10 in VASP. The learned potential PET-MAD ranked its faces and endings, and with D3 chose the arrangement, and but for magnetic metals and some other magnets set the film's thinning and inner displacements and each slab's far face, which DFT holds as they are. r²SCAN+rVV10 in our DFT code (PAW, 480 eV, dipole correction) relaxed up to 6 Å on each side of the interface, and the same atoms of each slab alone, for up to three pairs of endings. The values are those of the pair with the highest work of separation less the cost of its two cuts, which is the potential's less what the bare slabs gain in DFT. Band edges are those of the unstrained bulk crystals in HSE06, plus any spin–orbit shift from r²SCAN in VASP, lined up by the atoms' potentials in each slab's middle, and followed to the interface along any field there.", "check_against_measurements": {"summary": "The valence offsets were compared with published measurements on 103 pairs, whatever face was measured, and the conduction offsets on 40, many of them derived from measured gaps. They were 0.91 and 0.93 eV off (root mean square). Half of the valence offsets were within 0.38 eV, but 19 missed by over 1 eV, and the worst by 3.9 eV. Sorted afterwards, those with a face that is said to be made neutral by a partly filled plane, or with a warning of a field, did no better than predicting no change, and those with a gap of over 6 eV were about 1.2 eV off. The work and the dipole are unchecked. About a fifth of the library was added after this comparison: most of its magnets, ordered alloys and semimetals, every crystal of over 24 atoms, and those with Pr, Nd or a noble gas.", "properties": {"valence offset": {"bar": "missed, with a mean error in a change of 0.92 eV, against a bar of 0.35 and 1.76 for predicting no change", "least_change_taken_as_resolved": "0.95 eV"}, "conduction offset": {"bar": "missed, with a mean error in a change of 0.70 eV, against a bar of 0.35 and 1.42 for predicting no change", "least_change_taken_as_resolved": "0.95 eV"}}}, "known_limit": "Our DFT code often warns that a k-mesh, which is shifted off Γ, lacks the crystal's symmetry. For 107 bulk crystals with that warning, the HSE06 gaps were within 0.1 eV of VASP's. Its effect on the slabs is untested.", "warnings": ["Nothing tests how far the two crystals would react in time, or whether this interface could be grown. Other faces, endings or oxygen contents can give very different values."], "caution": "Some of these results are doubtful; see the notes after them.", "substrate": {"formula": "BaTiO3", "space_group": "P4mm", "lattice_lengths_A": [3.976, 3.976, 4.038], "face": "(110)", "cells_in_the_ending": 1, "outer_planes_before_relaxing": "O, BaTiO at 1.4 Å, O₂ at 2.8 Å (the cut goes through a plane of O₂, and leaves it partly filled, with O)", "on_the_relaxed_bare_face": "each element's outermost atom lies at a depth of 0.0 Å for O, 1.0 Å for Ba and 1.2 Å for Ti", "hse06_gap_eV": 3.28, "r2scan_rvv10_gap_without_spin_orbit_coupling_eV": 2.21, "spin_orbit_coupling_included": true, "bare_ionisation_energy_eV": 6.91, "bare_electron_affinity_eV": 3.62}, "film": {"formula": "Na2Te", "space_group": "Fm-3m", "lattice_lengths_A": [7.223, 7.223, 7.223], "face": "(110)", "cells_in_the_ending": 1, "outer_planes_before_relaxing": "Na₂Te, Na₂Te at 2.6 Å", "on_the_relaxed_bare_face": "each element's outermost atom lies at a depth of 0.0 Å for Te and 0.1 Å for Na", "note": "The lattice lengths are the unstrained crystal's, and the bare levels the strained film's.", "hse06_gap_eV": 2.72, "r2scan_rvv10_gap_without_spin_orbit_coupling_eV": 2.66, "spin_orbit_coupling_included": true, "bare_ionisation_energy_eV": 5.07, "bare_electron_affinity_eV": 2.35}, "fit": "2 cells of Na₂Te(110) on 3 of BaTiO₃(110), with [001] along [1-11], in 68.1 Å² and 153 atoms; the film is strained by −3.2% and −4.7% in the plane and +2.8% along its normal", "values": {"valence_offset_eV": 1.89, "conduction_offset_eV": 1.33, "work_of_separation_J_per_m2": 0.94, "shortest_distance_across_A": 2.18, "interface_dipole_eV": 0.06, "alignment": "staggered (type II), with the lower conduction edge in BaTiO₃ and the higher valence edge in Na₂Te"}, "standard_errors": {}, "definitions": {"valence_offset_eV": "The film's valence edge less the substrate's.", "conduction_offset_eV": "The film's conduction edge less the substrate's.", "work_of_separation_J_per_m2": "The energy to part the interface into two relaxed slabs, with the film still strained.", "shortest_distance_across_A": "The shortest distance between an atom of the substrate and one of the film.", "interface_dipole_eV": "How far joining raises the film's levels against the substrate's, from where a common vacuum level puts them."}, "search": ["the learned potential PET-MAD, with D3's dispersion, relaxed 32 placings, and has a work of separation of 1.02 J/m² for this one", "BaTiO₃ ends, before relaxing and in one cell of its face, in O, BaTiO at 1.4 Å, O₂ at 2.8 Å (the cut goes through a plane of O₂, and leaves it partly filled, with O)", "Na₂Te ends, before relaxing and in one cell of its face, in Na₂Te, Na₂Te at 2.6 Å"], "other_endings": [], "bonding": "shortest distance across 2.18 Å (Na–O, the film's atom first); contacts within 1.17 times their covalent radii and 0.7 Å of both atoms' shortest: Na–O 10.3 per nm² at 2.18–2.51 Å, Te–Ti 1.5 per nm² at 3.07 Å, Te–Ba 5.9 per nm² at 3.43–3.61 Å", "structure": {"cell_A": [[4.038, 5.623, 0.0], [-8.076, 5.623, 0.0], [0.0, 0.0, 53.76]], "symbols": "O Ba Ti O O O Ba Ti O O O Ba Ti O O O Ba Ti O O O Ba Ti O O O Ba Ti O O O Ba Ti O O O Ba Ti O O O Ba Ti O O O Ba Ti O O O Ba Ti O O O Ba Ti O O O Ba Ti O O O Ba Ti O O O Ba Ti O O O Ba Ti O O O Ba Ti O O O Ba Ti O O O Ba Ti O O O Ba Ti O O O Ba Ti O O Na Na Te Na Na Te Na Na Te Na Na Te Na Na Te Na Na Te Na Na Te Na Na Te Na Na Te Na Na Te Na Na Te Na Na Te Na Na Te Na Na Te Na Na Te Na Na Te", "substrate_atoms": 105, "positions_from_the_learned_potential_A": [[-2.06, 7.02, 7.22], [-4.04, 5.62, 8.24], [-1.98, 8.22, 8.48], [-4.11, 2.93, 8.4], [-6.12, 4.35, 9.73], [-2.05, 7.08, 9.89], [-4.02, 8.41, 11.24], [-1.93, 5.54, 11.2], [-0.09, 5.61, 11.19], [-2.06, 7.03, 12.62], [-2.06, 9.84, 12.62], [-4.03, 5.62, 14.03], [-1.95, 8.43, 14.03], [-0.08, 8.43, 14.03], [-2.06, 9.84, 15.43], [-2.06, 7.03, 15.43], [-4.03, 8.43, 16.84], [-1.95, 5.62, 16.84], [-0.08, 5.62, 16.84], [-2.06, 7.03, 18.25], [-2.06, 9.84, 18.25], [-4.03, 5.62, 19.65], [-1.95, 8.43, 19.65], [-0.08, 8.43, 19.65], [-2.06, 9.86, 21.1], [-2.07, 7.06, 21.05], [-4.01, 8.44, 22.42], [-1.92, 5.53, 22.49], [-0.08, 5.62, 22.45], [-2.02, 7.01, 23.86], [-6.1, 4.29, 23.97], [-3.97, 5.63, 25.37], [-1.92, 8.31, 25.12], [-4.07, 2.87, 25.24], [-2.16, 7.49, 26.66], [-6.1, 7.02, 7.22], [-4.04, 11.24, 8.24], [-6.02, 8.22, 8.48], [-4.11, 8.55, 8.4], [1.96, 4.35, 9.73], [-6.09, 7.08, 9.89], [0.02, 2.79, 11.24], [-5.97, 5.54, 11.2], [-4.13, 5.61, 11.19], [-6.1, 7.03, 12.62], [1.97, 4.22, 12.62], [-8.06, 5.62, 14.03], [-5.99, 8.43, 14.03], [-4.12, 8.43, 14.03], [1.97, 4.22, 15.43], [-6.1, 7.03, 15.43], [0.01, 2.81, 16.84], [-5.99, 5.62, 16.84], [-4.12, 5.62, 16.84], [-6.1, 7.03, 18.25], [1.97, 4.22, 18.25], [-8.06, 5.62, 19.65], [-5.99, 8.43, 19.65], [-4.12, 8.43, 19.65], [1.97, 4.21, 21.07], [-6.1, 7.05, 21.1], [0.01, 2.8, 22.48], [-5.96, 5.64, 22.51], [-4.13, 5.64, 22.51], [-6.13, 6.98, 23.96], [1.91, 4.28, 23.91], [4.02, 5.61, 25.23], [2.06, 2.97, 25.18], [-4.15, 8.43, 25.18], [2.04, 3.87, 26.73], [1.97, 7.02, 7.22], [-0.0, 5.62, 8.24], [-1.98, 2.59, 8.48], [-0.07, 2.93, 8.4], [-2.08, 4.35, 9.73], [-2.05, 1.46, 9.89], [0.02, 8.41, 11.24], [2.1, 5.54, 11.2], [3.95, 5.61, 11.19], [1.97, 7.03, 12.62], [-2.06, 4.22, 12.62], [0.01, 5.62, 14.03], [-1.95, 2.81, 14.03], [-0.08, 2.81, 14.03], [-2.06, 4.22, 15.43], [1.97, 7.03, 15.43], [-4.03, 2.81, 16.84], [2.09, 5.62, 16.84], [3.95, 5.62, 16.84], [1.97, 7.03, 18.25], [-2.06, 4.22, 18.25], [0.01, 5.62, 19.65], [-1.95, 2.81, 19.65], [-0.08, 2.81, 19.65], [-2.07, 4.2, 21.08], [1.97, 7.02, 21.04], [-4.02, 2.81, 22.45], [2.06, 5.67, 22.41], [3.91, 5.62, 22.48], [1.95, 7.06, 23.78], [-2.05, 4.32, 23.9], [-0.09, 5.53, 25.53], [-2.01, 2.56, 25.36], [-0.11, 2.77, 25.29], [1.94, 6.81, 26.42], [-3.26, 10.37, 46.44], [-5.14, 7.69, 46.45], [1.86, 4.81, 46.54], [0.88, 3.48, 43.93], [2.84, 6.16, 43.93], [-6.22, 6.23, 43.96], [-3.17, 10.48, 41.3], [-5.22, 7.59, 41.3], [1.86, 4.82, 41.3], [0.86, 3.45, 38.68], [2.85, 6.18, 38.68], [-6.22, 6.22, 38.68], [-3.17, 10.48, 36.06], [-5.22, 7.59, 36.05], [1.86, 4.82, 36.05], [0.86, 3.45, 33.43], [2.85, 6.18, 33.43], [-6.22, 6.22, 33.43], [-3.24, 10.45, 30.9], [-5.17, 7.38, 30.78], [1.8, 4.69, 30.84], [0.57, 2.98, 28.16], [2.52, 5.69, 28.19], [-6.29, 5.85, 28.14], [0.78, 7.56, 46.44], [-1.1, 4.87, 46.45], [-2.18, 7.63, 46.54], [-3.16, 6.29, 43.93], [-1.2, 8.97, 43.93], [-2.18, 3.41, 43.96], [0.86, 7.67, 41.3], [-1.18, 4.77, 41.3], [-2.18, 7.63, 41.3], [-3.17, 6.26, 38.68], [-1.18, 8.99, 38.68], [-2.18, 3.41, 38.68], [0.86, 7.67, 36.06], [-1.18, 4.77, 36.05], [-2.18, 7.63, 36.05], [-3.17, 6.26, 33.43], [-1.18, 8.99, 33.43], [-2.18, 3.41, 33.43], [0.94, 7.72, 30.79], [-1.23, 4.91, 30.76], [-2.17, 7.7, 30.86], [-4.05, 8.32, 27.66], [-0.9, 8.53, 28.18], [-2.17, 4.05, 28.03]], "relaxed_positions_A": [[-2.06, 7.02, 7.22], [-4.04, 5.62, 8.24], [-1.98, 8.22, 8.48], [-4.11, 2.93, 8.4], [-6.12, 4.35, 9.73], [-2.05, 7.08, 9.89], [-4.02, 8.41, 11.24], [-1.93, 5.54, 11.2], [-0.09, 5.61, 11.19], [-2.06, 7.03, 12.62], [-2.06, 9.84, 12.62], [-4.03, 5.62, 14.03], [-1.95, 8.43, 14.03], [-0.08, 8.43, 14.03], [-2.06, 9.84, 15.43], [-2.06, 7.03, 15.43], [-4.03, 8.43, 16.84], [-1.95, 5.62, 16.84], [-0.08, 5.62, 16.84], [-2.06, 7.03, 18.25], [-2.06, 9.84, 18.25], [-4.03, 5.62, 19.65], [-1.95, 8.43, 19.65], [-0.08, 8.43, 19.65], [-2.06, 9.85, 21.09], [-2.07, 7.05, 21.04], [-4.02, 8.44, 22.43], [-1.92, 5.54, 22.48], [-0.07, 5.62, 22.44], [-2.03, 7.01, 23.85], [-6.11, 4.29, 23.95], [-3.96, 5.63, 25.35], [-1.93, 8.31, 25.11], [-4.08, 2.87, 25.22], [-2.16, 7.48, 26.65], [-6.1, 7.02, 7.22], [-4.04, 11.24, 8.24], [-6.02, 8.22, 8.48], [-4.11, 8.55, 8.4], [1.96, 4.35, 9.73], [-6.09, 7.08, 9.89], [0.02, 2.79, 11.24], [-5.97, 5.54, 11.2], [-4.13, 5.61, 11.19], [-6.1, 7.03, 12.62], [1.97, 4.22, 12.62], [-8.06, 5.62, 14.03], [-5.99, 8.43, 14.03], [-4.12, 8.43, 14.03], [1.97, 4.22, 15.43], [-6.1, 7.03, 15.43], [0.01, 2.81, 16.84], [-5.99, 5.62, 16.84], [-4.12, 5.62, 16.84], [-6.1, 7.03, 18.25], [1.97, 4.22, 18.25], [-8.06, 5.62, 19.65], [-5.99, 8.43, 19.65], [-4.12, 8.43, 19.65], [1.97, 4.21, 21.06], [-6.1, 7.05, 21.08], [0.01, 2.8, 22.48], [-5.96, 5.64, 22.5], [-4.12, 5.64, 22.49], [-6.12, 6.98, 23.94], [1.92, 4.28, 23.9], [4.01, 5.61, 25.22], [2.04, 2.97, 25.18], [-4.14, 8.43, 25.18], [2.05, 3.9, 26.72], [1.97, 7.02, 7.22], [-0.0, 5.62, 8.24], [-1.98, 2.59, 8.48], [-0.07, 2.93, 8.4], [-2.08, 4.35, 9.73], [-2.05, 1.46, 9.89], [0.02, 8.41, 11.24], [2.1, 5.54, 11.2], [3.95, 5.61, 11.19], [1.97, 7.03, 12.62], [-2.06, 4.22, 12.62], [0.01, 5.62, 14.03], [-1.95, 2.81, 14.03], [-0.08, 2.81, 14.03], [-2.06, 4.22, 15.43], [1.97, 7.03, 15.43], [-4.03, 2.81, 16.84], [2.09, 5.62, 16.84], [3.95, 5.62, 16.84], [1.97, 7.03, 18.25], [-2.06, 4.22, 18.25], [0.01, 5.62, 19.65], [-1.95, 2.81, 19.65], [-0.08, 2.81, 19.65], [-2.06, 4.2, 21.07], [1.97, 7.02, 21.03], [-4.03, 2.82, 22.45], [2.06, 5.67, 22.41], [3.91, 5.62, 22.46], [1.95, 7.06, 23.76], [-2.05, 4.32, 23.89], [-0.08, 5.55, 25.5], [-2.0, 2.57, 25.35], [-0.09, 2.77, 25.27], [1.95, 6.82, 26.4], [-3.24, 10.36, 46.5], [-5.12, 7.67, 46.51], [1.88, 4.8, 46.6], [0.9, 3.46, 43.98], [2.85, 6.14, 43.98], [-6.2, 6.21, 44.02], [-3.16, 10.46, 41.36], [-5.21, 7.57, 41.36], [1.88, 4.8, 41.36], [0.88, 3.44, 38.74], [2.87, 6.16, 38.74], [-6.2, 6.21, 38.74], [-3.16, 10.46, 36.11], [-5.21, 7.57, 36.11], [1.88, 4.8, 36.11], [0.88, 3.44, 33.49], [2.87, 6.16, 33.49], [-6.2, 6.21, 33.49], [-3.21, 10.45, 30.91], [-5.15, 7.35, 30.81], [1.82, 4.67, 30.86], [0.61, 3.02, 28.22], [2.54, 5.77, 28.22], [-6.28, 5.85, 28.12], [0.8, 7.55, 46.5], [-1.09, 4.86, 46.51], [-2.16, 7.61, 46.6], [-3.14, 6.27, 43.98], [-1.19, 8.95, 43.98], [-2.16, 3.4, 44.02], [0.88, 7.65, 41.36], [-1.17, 4.76, 41.36], [-2.16, 7.61, 41.36], [-3.16, 6.25, 38.74], [-1.17, 8.97, 38.74], [-2.16, 3.39, 38.74], [0.88, 7.65, 36.11], [-1.17, 4.76, 36.11], [-2.16, 7.61, 36.11], [-3.16, 6.25, 33.49], [-1.17, 8.97, 33.49], [-2.16, 3.39, 33.49], [0.94, 7.69, 30.85], [-1.23, 4.87, 30.81], [-2.14, 7.69, 30.88], [-4.04, 8.33, 27.68], [-0.88, 8.5, 28.19], [-2.15, 4.06, 28.03]], "largest_force_eV_per_A": 0.009}, "notes_on_the_results": {"warnings": ["BaTiO₃'s bare levels, and so the dipole, are those of its partly filled plane, and may be far from a real surface's. So may the line-up, where the crystals hardly bond.", "The joined cell has rearranged, moving an atom of O in BaTiO₃ by 2.5 Å and an atom of Na in Na₂Te by 2.3 Å, and another search could end elsewhere."]}, "run_times": ["structure search with the learned potential PET-MAD and D3 (153 atoms): 451 s on 16 vCPUs (AMD EPYC).", "r²SCAN+rVV10 potentials and edges of a bulk crystal in our DFT code, 2 runs (3 to 5 atoms): 5 to 7 s each on 16 vCPUs (AMD EPYC, Intel Xeon).", "HSE06 band edges of a bulk crystal in our DFT code, 2 runs (3 to 5 atoms): 6 to 14 s each on 16 vCPUs (AMD EPYC, Intel Xeon).", "r²SCAN+rVV10 relaxation of a slab in our DFT code, 3 runs (48 to 153 atoms): 35 to 612 s each on 16 vCPUs (AMD EPYC).", "r²SCAN+rVV10 single point of a slab in our DFT code, 3 runs (48 to 153 atoms): 16 to 242 s each on 16 vCPUs (AMD EPYC)."]}